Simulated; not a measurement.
{"title": "Ordered monolayers of R–SO₃H (R = phenyl) on bare Au(111)", "method": "Plane-wave PAW DFT in VASP 6.6.1, at 0 K with no vibrations. rev-vdW-DF2 relaxed the structures, and r²SCAN+rVV10, optB88-vdW and BEEF-vdW are single points on those. The three vdW-DFs use VASP's recommended PAW datasets at 500 eV, and r²SCAN+rVV10 harder ones at 600 eV. The single points have real-space projectors, a dipole correction and on a metal a finer mesh of k-points than the relaxations. Smearing is Gaussian, of 0.15 eV on a metal and otherwise 0.03, and energies are extrapolated to none. At each density, rigid molecules with extended chains were packed from random starts, the learned potential PET-MAD-S with D3 relaxed and varied the best of those, and DFT relaxed the lowest few. The free molecule is the lowest of up to four conformers, with its chain extended.", "known_errors": "This kind of calculation missed our marks against measured monolayers, each of which was compared at its measured density, or else at the one with the lowest energy per molecule. For 33 layers the change of work function was off by 0.5 to 0.6 eV (69 to 87%, by the functional), mostly too negative, which is about as poor as guessing one value. Only 8 of those were measured from a clean face, and there rev-vdW-DF2 was off by 0.4 eV (56%). The tilts of 22 were off by 23° (109%), mostly too large. The thicknesses of 13 were off by 18%, and the densities of 18 by 19%, both mostly too small. The energies are unchecked. A second, harder search of 55 random layers found a packing over 0.1 eV lower for 3 of them, by up to 0.3 eV (16%). It moved their changes of work function, which depend strongly on the packing, by about 0.14 eV (12%) on average, and by up to 1.6 eV. Finer k-points moved 16 layers' energies by at most 0.02 eV (0.3% on average). The layer is a perfect crystal with at most three molecules in its cell, on a flat face. So small a cell can space the heads unevenly, which overstates a layer's crowding. A real layer has disordered chains, domains and pinholes, and may rebuild the face, as thiolates do on Cu, Ag and Au by binding adatoms. The search started from the stated form of the head, with acidic protons free to move, so another form may be lower. No barrier to forming the layer, or to its falling apart, was calculated. The energies leave out the entropy that a gas loses on binding, and any solvent, so they don't by themselves say which density forms. ", "face": {"name": "bare Au(111)", "made": "The slab was cut from the bulk crystal, with 4 atomic layers. The lowest 2 are held at the bulk's places. It keeps the lattice constants of r²SCAN+rVV10, and was relaxed again in each layer's own cell.", "caveat": "The slab lacks the real face's herringbone reconstruction."}, "molecule": {"formula": "C₆H₆O₃S", "smiles": "OS(=O)(=O)c1ccccc1", "R": "phenyl"}, "equation": "R–SO₃H → RSO₃* + ½ H₂", "notation": "* marks what is on the face, and a negative energy is downhill from the clean face and the gas. A tilt is from the face's normal, and the thickness runs from the clean face's highest atom to each molecule's highest, both other than H, and is averaged over the cell's molecules. The change of work function is that of the vacuum level over the face, against that under the slab.", "layers": [{"molecules_per_nm²": 4.58, "area_per_molecule_Å²": 21.8, "molecules_in_the_cell": 2, "k_points": "5×8", "energy_of_the_equation_per_molecule_eV": {"rev-vdW-DF2": -0.52, "r²SCAN+rVV10": -0.73, "optB88-vdW": -0.75, "BEEF-vdW": -0.08}, "energy_per_area_in_rev-vdW-DF2_eV_per_nm²": -2.4, "change_of_work_function_eV": {"rev-vdW-DF2": -1.65, "r²SCAN+rVV10": -1.52, "optB88-vdW": -1.6, "BEEF-vdW": -1.39}, "work_function_of_the_clean_slab_eV": {"rev-vdW-DF2": 5.48, "r²SCAN+rVV10": 5.29, "optB88-vdW": 5.5, "BEEF-vdW": 5.38}, "tilt_of_each_tail_degrees": [2, 1], "thickness_Å": 7.2, "each_molecule's_bonds_to_the_face_Å": ["O–Au 2.35, O–Au 2.37, O–Au 2.38", "O–Au 2.35, O–Au 2.37, O–Au 2.37"], "packings_relaxed_with_the_potential": 80, "DFT's_other_packings_above_it_eV_per_molecule": [0.03, 0.08]}, {"molecules_per_nm²": 3.92, "area_per_molecule_Å²": 25.5, "molecules_in_the_cell": 2, "k_points": "4×9", "energy_of_the_equation_per_molecule_eV": {"rev-vdW-DF2": -0.4, "r²SCAN+rVV10": -0.6, "optB88-vdW": -0.61, "BEEF-vdW": -0.03}, "energy_per_area_in_rev-vdW-DF2_eV_per_nm²": -1.6, "change_of_work_function_eV": {"rev-vdW-DF2": -1.54, "r²SCAN+rVV10": -1.42, "optB88-vdW": -1.52, "BEEF-vdW": -1.29}, "work_function_of_the_clean_slab_eV": {"rev-vdW-DF2": 5.49, "r²SCAN+rVV10": 5.3, "optB88-vdW": 5.51, "BEEF-vdW": 5.39}, "tilt_of_each_tail_degrees": [1, 1], "thickness_Å": 7.2, "each_molecule's_bonds_to_the_face_Å": ["O–Au 2.38, O–Au 2.38, O–Au 2.39", "O–Au 2.38, O–Au 2.38, O–Au 2.39"], "packings_relaxed_with_the_potential": 80, "DFT's_other_packings_above_it_eV_per_molecule": [0.03, 0.04]}, {"molecules_per_nm²": 3.43, "area_per_molecule_Å²": 29.1, "molecules_in_the_cell": 1, "k_points": "8×8", "energy_of_the_equation_per_molecule_eV": {"rev-vdW-DF2": -0.32, "r²SCAN+rVV10": -0.53, "optB88-vdW": -0.48, "BEEF-vdW": 0.03}, "energy_per_area_in_rev-vdW-DF2_eV_per_nm²": -1.1, "change_of_work_function_eV": {"rev-vdW-DF2": -1.46, "r²SCAN+rVV10": -1.35, "optB88-vdW": -1.42, "BEEF-vdW": -1.21}, "work_function_of_the_clean_slab_eV": {"rev-vdW-DF2": 5.47, "r²SCAN+rVV10": 5.28, "optB88-vdW": 5.49, "BEEF-vdW": 5.37}, "tilt_of_each_tail_degrees": [1], "thickness_Å": 7.2, "each_molecule's_bonds_to_the_face_Å": ["O–Au 2.39, O–Au 2.40, O–Au 2.41"], "packings_relaxed_with_the_potential": 66, "DFT's_other_packings_above_it_eV_per_molecule": [0.03, 0.03]}], "between_the_densities": {"molecules_per_nm²_with_the_lowest_energy_per_molecule": {"rev-vdW-DF2": 4.58, "r²SCAN+rVV10": 4.58, "optB88-vdW": 4.58, "BEEF-vdW": 4.58}, "one_density_is_within_0.05_eV_of_the_lowest_in_every_method": true, "energy_of_each_added_molecule_eV": {"from 3.43 to 3.92 per nm²": {"rev-vdW-DF2": -1.0, "r²SCAN+rVV10": -1.1, "optB88-vdW": -1.5, "BEEF-vdW": -0.5}, "from 3.92 to 4.58 per nm²": {"rev-vdW-DF2": -1.2, "r²SCAN+rVV10": -1.5, "optB88-vdW": -1.6, "BEEF-vdW": -0.4}}, "note": "An added molecule's energy is a small difference between two layers, which magnifies their errors several times."}, "structure_of_one_layer": {"molecules_per_nm²": 4.58, "cell_Å": [[-4.349, 7.533, 0.0], [-4.349, -2.511, 0.0], [0.0, 0.0, 36.0]], "atoms_Å": ["Au -1.45 -0.84 1.00 held", "Au -4.35 5.86 3.37 held", "Au -2.90 5.02 5.76", "Au -5.80 1.69 8.12", "Au -4.35 4.18 1.00 held", "Au -2.90 3.35 3.37 held", "Au -1.45 2.51 5.76", "Au -4.34 -0.86 8.11", "Au -7.25 4.18 1.00 held", "Au -5.80 3.35 3.37 held", "Au -4.35 2.52 5.76", "Au -2.87 1.69 8.11", "Au -2.90 1.67 1.00 held", "Au -1.45 0.84 3.37 held", "Au 0.00 0.00 5.76", "Au -7.21 4.20 8.11", "Au -5.80 1.67 1.00 held", "Au -4.35 0.84 3.37 held", "Au -2.90 0.00 5.76", "Au -1.46 -0.82 8.11", "Au -4.35 -0.84 1.00 held", "Au -2.90 -1.67 3.37 held", "Au -5.80 5.02 5.76", "Au -4.34 4.17 8.13", "O -5.57 1.55 10.47", "S -4.32 0.84 10.86", "O -4.33 -0.59 10.47", "O -3.09 1.56 10.45", "C -4.31 0.86 12.63", "C -3.87 2.02 13.27", "C -3.88 2.06 14.67", "C -4.31 0.94 15.40", "C -4.75 -0.21 14.73", "C -4.75 -0.26 13.34", "H -3.53 2.88 12.68", "H -3.53 2.95 15.19", "H -4.32 0.97 16.49", "H -5.09 -1.08 15.29", "H -5.09 -1.14 12.79", "O -7.45 4.07 10.45", "S -8.69 3.37 10.86", "O -9.93 4.08 10.46", "O -8.69 1.93 10.48", "C -8.67 3.39 12.63", "C -9.87 3.60 13.32", "C -9.84 3.61 14.72", "C -8.63 3.41 15.40", "C -7.44 3.20 14.68", "C -7.46 3.19 13.29", "H -10.80 3.74 12.77", "H -10.77 3.77 15.27", "H -8.61 3.43 16.49", "H -6.50 3.06 15.21", "H -6.54 3.04 12.71"]}, "run_times": ["rev-vdW-DF2 relaxation of a molecule in VASP, with the learned potential PET-MAD-S choosing the steps (16 atoms): 421 s on 32 vCPUs (Intel Xeon).", "single points of a molecule in VASP, in rev-vdW-DF2, optB88-vdW, BEEF-vdW (16 atoms): 269 s on 32 vCPUs (AMD EPYC).", "single points of a molecule in VASP, in r²SCAN+rVV10 (16 atoms): 225 s on 32 vCPUs (AMD EPYC).", "rev-vdW-DF2 relaxation of a molecule in VASP, with the learned potential PET-MAD-S choosing the steps (2 atoms): 160 s on 8 vCPUs (AMD EPYC).", "single points of a molecule in VASP, in rev-vdW-DF2, optB88-vdW, BEEF-vdW (2 atoms): 206 s on 8 vCPUs (AMD EPYC).", "single points of a molecule in VASP, in r²SCAN+rVV10 (2 atoms): 183 s on 8 vCPUs (AMD EPYC).", "search over packings with the learned potential PET-MAD-S and D3, 2 runs (54 to 58 atoms): 140 to 163 s each on 32 vCPUs (Intel Xeon).", "rev-vdW-DF2 relaxation in VASP, with the learned potential PET-MAD-S choosing the steps, 6 runs (54 to 58 atoms): 580 to 1,538 s each on 32 vCPUs (AMD EPYC).", "rev-vdW-DF2 relaxation in VASP, with the learned potential PET-MAD-S choosing the steps, 12 runs (16 to 31 atoms): 567 to 1,493 s each on 16 vCPUs (AMD EPYC, Intel Xeon).", "single points in VASP, in rev-vdW-DF2, optB88-vdW, BEEF-vdW, 3 runs (54 to 58 atoms): 1,768 to 2,040 s each on 32 vCPUs (AMD EPYC, Intel Xeon).", "single points in VASP, in rev-vdW-DF2, optB88-vdW, BEEF-vdW, 7 runs (16 to 31 atoms): 1,327 to 2,255 s each on 16 vCPUs (AMD EPYC).", "single points in VASP, in r²SCAN+rVV10, 6 runs (16 to 58 atoms): 2,018 to 5,270 s each on 32 vCPUs (AMD EPYC, Intel Xeon).", "single points in VASP, in rev-vdW-DF2, with spin, 2 runs (54 to 58 atoms): 417 to 862 s each on 32 vCPUs (AMD EPYC, Intel Xeon).", "search over packings with the learned potential PET-MAD-S and D3 (31 atoms): 130 s on 16 vCPUs (AMD EPYC).", "single points in VASP, in rev-vdW-DF2, with spin (31 atoms): 842 s on 16 vCPUs (AMD EPYC)."]}